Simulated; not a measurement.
{"material": "Fm-3m LaMg₃(111) on R-3 CaSnF₆(01-12)", "family": "metals on semiconductors and insulators", "design": {"substrate": "CaSnF6", "film": "LaMg3", "fit": 1}, "method": "One abrupt interface between two stoichiometric slabs in vacuum, at 0 K, with the film strained to the substrate. Indices are on the axes of each space group's standard setting. Each crystal was relaxed beforehand in r²SCAN+rVV10 in VASP. The learned potential PET-MAD ranked its faces and endings, and with D3 chose the arrangement, and but for magnetic metals and some other magnets set the film's thinning and inner displacements and each slab's far face, which DFT holds as they are. r²SCAN+rVV10 in our DFT code (PAW, 480 eV, dipole correction) relaxed up to 6 Å on each side of the interface, and the same atoms of each slab alone, for up to three pairs of endings. The values are those of the pair with the highest work of separation less the cost of its two cuts, which is the potential's less what the bare slabs gain in DFT. Band edges are those of the unstrained bulk crystals in HSE06, plus any spin–orbit shift from r²SCAN in VASP, lined up by the atoms' potentials in each slab's middle, and followed to the interface along any field there.", "check_against_measurements": {"summary": "The barriers were compared with published measurements on 249 pairs, whatever face was measured and with a pair's two barriers related by its measured gap, and were 0.45 eV off for electrons and 0.53 for holes (root mean square), with the largest misses on wide gaps. Their differences between two substrates under one metal beat predicting none, though for electrons only narrowly without the gaps of over 5 eV, but those between two metals on one substrate didn't: they were 0.44 eV off against 0.38, though 70% of those measured at 0.2 eV or more had the right sign. The works were compared with those of 62 pairs, mostly from liquid drops on ceramics or glass and then raised by 28% (the median by which the solid metals' calculated surface energies exceed their liquids' measured surface tensions), and were 0.76 J/m² too high on average, most of all on nitrides, SiC and diamond, and their differences were worse than predicting none (1.04 against 0.54 J/m²). The dipole is unchecked. Where two metals' barriers were calculated to differ by 0.65 eV or more, the measured difference was typically a third of that, so a ranking of metals is the calculation's, and may not hold in real contacts. The 25 electron barriers that were calculated at 0.6 eV or less, with 1.5 eV or more for holes, were 0.5 eV too low on average. About a fifth of the library was added after this comparison: most of its magnets, ordered alloys and semimetals, every crystal of over 24 atoms, and those with Pr, Nd or a noble gas. Eleven electron barriers with those metals, seven of them Cr's, were then 0.77 eV off, or 0.43 without Cr on BN, which was 2.2 eV too low. Three more were stopped unfinished.", "properties": {"electron barrier": {"bar": "missed, with an error in a change of substrate of 0.63 eV, against a bar of 0.40 and 1.31 for predicting no change", "least_change_taken_as_resolved": "0.65 eV"}, "hole barrier": {"bar": "missed, with an error in a change of substrate of 0.80 eV, against a bar of 0.40 and 1.71 for predicting no change", "least_change_taken_as_resolved": "0.8 eV"}}, "failed": {"a barrier's change between two metals on one substrate": "an error of 0.44 eV, against a bar of 0.40 and 0.38 for predicting no change", "work of separation": "an error in a change of 1.04 J/m², against a bar of 0.45 and 0.54 for predicting no change"}}, "known_limit": "Against measurements of liquid metals on crystals with a gap, this method's works of separation did worse than predicting no change. They are those of ideal, clean faces, and can be many times the measured ones, above all on diamond, SiC and nitrides. Our DFT code often warns that a k-mesh, which is shifted off Γ, lacks the crystal's symmetry. For 107 bulk crystals with that warning, the HSE06 gaps were within 0.1 eV of VASP's. Its effect on the slabs is untested.", "warnings": ["Nothing tests how far the two crystals would react in time, or whether this interface could be grown. Other faces, endings or oxygen contents can give very different values."], "caution": "Some of these results are doubtful; see the notes after them.", "substrate": {"formula": "CaSnF6", "space_group": "R-3", "lattice_lengths_A": [5.176, 5.176, 15.222], "face": "(01-12)", "cells_in_the_ending": 1, "outer_planes_before_relaxing": "F, F₂ at 1.2 Å, CaSn at 1.8 Å, F₂ at 2.4 Å (the cut goes through a plane of F₂, and leaves it partly filled, with F)", "on_the_relaxed_bare_face": "each element's outermost atom lies at a depth of 0.0 Å for F, 1.7 Å for Sn and 1.8 Å for Ca", "hse06_gap_eV": 7.97, "r2scan_rvv10_gap_without_spin_orbit_coupling_eV": 6.47, "spin_orbit_coupling_included": true, "bare_ionisation_energy_eV": 11.69, "bare_electron_affinity_eV": 3.72}, "film": {"formula": "LaMg3", "space_group": "Fm-3m", "lattice_lengths_A": [7.47, 7.47, 7.47], "face": "(111)", "cells_in_the_ending": 1, "outer_planes_before_relaxing": "La, Mg at 1.1 Å, Mg at 2.2 Å", "on_the_relaxed_bare_face": "each element's outermost atom lies at a depth of 0.0 Å for La and 1.2 Å for Mg", "note": "The lattice lengths are the unstrained crystal's, and the bare levels the strained film's.", "bare_work_function_eV": 2.35}, "fit": "4 cells of LaMg₃(111) on 3 of CaSnF₆(01-12), with [10-1] along [2-1-10], in 91.4 Å² and 168 atoms; the film is strained by −2.0% and −3.5% in the plane and +2.0% along its normal", "values": {"electron_barrier_eV": 0.5, "hole_barrier_eV": 7.47, "work_of_separation_J_per_m2": 4.48, "shortest_distance_across_A": 1.91, "interface_dipole_eV": -1.87}, "standard_errors": {}, "definitions": {"electron_barrier_eV": "The substrate's conduction edge less the Fermi level.", "hole_barrier_eV": "The Fermi level less the substrate's valence edge.", "work_of_separation_J_per_m2": "The energy to part the interface into two relaxed slabs, with the film still strained.", "shortest_distance_across_A": "The shortest distance between an atom of the substrate and one of the film.", "interface_dipole_eV": "How far joining raises the film's levels against the substrate's, from where a common vacuum level puts them."}, "search": ["the learned potential PET-MAD, with D3's dispersion, relaxed 48 placings of 3 pairs of endings, and has a work of separation of 3.64 J/m² for this one", "CaSnF₆ ends, before relaxing and in one cell of its face, in F, F₂ at 1.2 Å, CaSn at 1.8 Å, F₂ at 2.4 Å (the cut goes through a plane of F₂, and leaves it partly filled, with F)", "LaMg₃ ends, before relaxing and in one cell of its face, in La, Mg at 1.1 Å, Mg at 2.2 Å"], "other_endings": ["in the same DFT with LaMg₃ ending in Mg, La at 1.1 Å, Mg at 2.2 Å, which ranks 0.90 J/m² behind: electron barrier 0.22 eV, hole barrier 7.75 eV, dipole −0.42 eV and work of separation 3.64 J/m², with a bare work function of 3.52 eV for LaMg₃ and Mg–F nearest across (its joined cell's furthest atom, of F, moved 4.79 Å; less sure, for charge in r²SCAN's own bands, a rearranged joined cell, a rearranged bare slab, the start of a reaction or of mixing and a slab that may have changed form)"], "bonding": "shortest distance across 1.91 Å (Mg–F, the film's atom first); contacts within 1.17 times their covalent radii and 0.7 Å of both atoms' shortest: Mg–F 4.4 per nm² at 1.91–2.13 Å, La–F 25.2 per nm² at 2.22–2.69 Å, Mg–Sn 3.3 per nm² at 2.79–3.18 Å", "structure": {"cell_A": [[5.176, 0.0, 0.0], [0.0, 17.666, 0.0], [0.0, 0.0, 46.08]], "symbols": "F F F Ca Sn F F F F F F Ca Sn F F F F F F Ca Sn F F F F F F Ca Sn F F F F F F Ca Sn F F F F F F Ca Sn F F F F F F Ca Sn F F F F F F Ca Sn F F F F F F Ca Sn F F F F F F Ca Sn F F F F F F Ca Sn F F F F F F Ca Sn F F F F F F Ca Sn F F F F F F Ca Sn F F F F F F Ca Sn F F F Mg Mg Mg La Mg Mg Mg La Mg Mg Mg La Mg Mg Mg La Mg Mg Mg La Mg Mg Mg La Mg Mg Mg La Mg Mg Mg La Mg Mg Mg La Mg Mg Mg La Mg Mg Mg La Mg Mg Mg La", "substrate_atoms": 120, "positions_from_the_learned_potential_A": [[3.51, 17.63, 6.86], [1.76, 3.86, 7.98], [1.03, 0.7, 8.05], [0.06, 2.58, 8.67], [2.65, 5.56, 8.55], [4.18, 4.45, 9.17], [3.44, 1.38, 9.21], [1.89, 5.27, 10.36], [0.81, 2.3, 10.72], [4.38, 0.3, 11.9], [3.59, 3.02, 11.91], [2.59, 4.95, 12.5], [0.0, 2.01, 12.5], [1.6, 1.0, 13.08], [0.8, 3.71, 13.09], [4.38, 1.7, 14.28], [3.38, 4.59, 14.57], [1.79, 2.58, 15.76], [0.99, 5.29, 15.77], [0.0, 1.34, 16.36], [2.59, 4.28, 16.36], [4.18, 3.27, 16.95], [3.39, 0.1, 16.95], [1.79, 3.98, 18.14], [0.79, 0.97, 18.44], [4.38, 4.85, 19.63], [3.58, 1.68, 19.63], [2.59, 3.61, 20.22], [0.0, 0.67, 20.22], [1.49, 5.46, 20.97], [0.83, 2.3, 21.01], [4.32, 0.3, 21.99], [3.48, 3.32, 22.2], [1.51, 16.55, 24.65], [1.0, 3.12, 24.87], [0.05, 16.15, 22.93], [2.89, 0.67, 25.26], [4.19, 16.45, 25.06], [4.2, 5.27, 25.17], [2.28, 15.87, 27.04], [3.51, 5.85, 6.86], [1.76, 9.75, 7.98], [1.03, 6.58, 8.05], [0.06, 8.47, 8.67], [2.65, 11.45, 8.55], [4.18, 10.34, 9.17], [3.44, 7.27, 9.21], [1.89, 11.16, 10.36], [0.81, 8.19, 10.72], [4.38, 6.19, 11.9], [3.59, 8.91, 11.91], [2.59, 10.84, 12.5], [0.0, 7.9, 12.5], [1.6, 6.89, 13.08], [0.8, 9.6, 13.09], [4.38, 7.59, 14.28], [3.38, 10.48, 14.57], [1.79, 8.46, 15.76], [0.99, 11.18, 15.77], [0.0, 7.23, 16.36], [2.59, 10.17, 16.36], [4.18, 9.16, 16.95], [3.39, 5.99, 16.95], [1.79, 9.87, 18.14], [0.79, 6.86, 18.44], [4.38, 10.74, 19.63], [3.58, 7.57, 19.63], [2.59, 9.5, 20.22], [0.0, 6.56, 20.22], [1.63, 11.48, 20.9], [0.8, 8.22, 21.04], [4.38, 6.22, 22.08], [3.18, 9.25, 22.39], [1.94, 5.31, 23.51], [0.64, 7.84, 24.18], [0.03, 4.17, 23.12], [2.68, 7.14, 23.97], [1.91, 6.14, 25.99], [4.15, 9.45, 25.73], [1.68, 8.99, 26.83], [3.51, 11.74, 6.86], [1.76, 15.64, 7.98], [1.03, 12.47, 8.05], [0.06, 14.35, 8.67], [2.65, 17.33, 8.55], [4.18, 16.23, 9.17], [3.44, 13.16, 9.21], [1.89, 17.05, 10.36], [0.81, 14.08, 10.72], [4.38, 12.08, 11.9], [3.59, 14.8, 11.91], [2.59, 16.73, 12.5], [0.0, 13.78, 12.5], [1.6, 12.78, 13.08], [0.8, 15.49, 13.09], [4.38, 13.48, 14.28], [3.38, 16.36, 14.57], [1.79, 14.35, 15.76], [0.99, 17.07, 15.77], [0.0, 13.12, 16.36], [2.59, 16.06, 16.36], [4.18, 15.05, 16.95], [3.39, 11.88, 16.95], [1.79, 15.75, 18.14], [0.79, 12.75, 18.44], [4.38, 16.63, 19.63], [3.58, 13.46, 19.63], [2.59, 15.39, 20.22], [0.0, 12.45, 20.22], [1.4, 17.13, 21.08], [0.72, 14.18, 21.01], [4.47, 11.93, 21.99], [3.27, 15.1, 22.34], [1.46, 11.06, 24.5], [0.3, 14.12, 23.92], [4.93, 9.96, 23.53], [2.49, 12.96, 23.29], [3.92, 11.75, 24.46], [2.42, 13.5, 25.6], [5.14, 12.37, 26.82], [4.99, 9.92, 39.22], [2.4, 8.45, 37.95], [2.4, 11.4, 37.73], [4.99, 9.94, 36.13], [2.41, 8.48, 34.84], [2.4, 11.43, 33.9], [4.99, 9.95, 32.86], [2.38, 8.49, 31.72], [2.45, 11.43, 30.11], [4.97, 9.9, 29.81], [2.35, 8.54, 28.65], [2.73, 11.23, 26.5], [2.4, 5.51, 39.22], [4.99, 4.03, 37.95], [4.99, 6.98, 37.73], [2.4, 5.52, 36.13], [4.99, 4.07, 34.84], [4.99, 7.01, 33.9], [2.4, 5.53, 32.86], [4.99, 4.05, 31.69], [5.0, 7.01, 30.18], [2.42, 5.63, 29.54], [5.04, 4.2, 28.6], [5.02, 7.22, 26.59], [4.99, 1.09, 39.22], [2.4, 17.28, 37.95], [2.4, 2.57, 37.73], [4.99, 1.11, 36.13], [2.41, 17.32, 34.84], [2.4, 2.6, 33.9], [4.99, 1.11, 32.86], [2.42, 17.34, 31.52], [2.41, 2.67, 29.97], [5.01, 1.21, 29.55], [2.5, 17.58, 28.15], [2.53, 3.8, 26.41], [2.4, 14.34, 39.22], [4.99, 12.87, 37.95], [4.99, 15.82, 37.73], [2.4, 14.36, 36.13], [4.99, 12.9, 34.84], [4.99, 15.84, 33.9], [2.4, 14.36, 32.86], [5.01, 12.96, 31.7], [5.03, 15.89, 29.84], [2.45, 14.36, 29.66], [5.09, 12.72, 28.69], [0.44, 14.9, 26.14]], "relaxed_positions_A": [[3.51, 17.63, 6.86], [1.76, 3.86, 7.98], [1.03, 0.7, 8.05], [0.06, 2.58, 8.67], [2.65, 5.56, 8.55], [4.18, 4.45, 9.17], [3.44, 1.38, 9.21], [1.89, 5.27, 10.36], [0.81, 2.3, 10.72], [4.38, 0.3, 11.9], [3.59, 3.02, 11.91], [2.59, 4.95, 12.5], [0.0, 2.01, 12.5], [1.6, 1.0, 13.08], [0.8, 3.71, 13.09], [4.38, 1.7, 14.28], [3.38, 4.59, 14.57], [1.79, 2.58, 15.76], [0.99, 5.29, 15.77], [0.0, 1.34, 16.36], [2.59, 4.28, 16.36], [4.18, 3.27, 16.95], [3.39, 0.1, 16.95], [1.79, 3.98, 18.14], [0.79, 0.97, 18.44], [4.38, 4.85, 19.63], [3.58, 1.68, 19.63], [2.59, 3.61, 20.22], [0.0, 0.67, 20.22], [1.31, 4.8, 21.53], [0.96, 2.2, 21.13], [4.28, 0.28, 22.01], [3.66, 3.5, 22.16], [1.68, 15.16, 24.17], [1.72, 2.71, 24.6], [-0.02, 16.11, 23.02], [5.03, 1.76, 27.64], [4.87, 16.6, 25.13], [4.38, 4.78, 24.88], [2.52, 15.83, 26.95], [3.51, 5.85, 6.86], [1.76, 9.75, 7.98], [1.03, 6.58, 8.05], [0.06, 8.47, 8.67], [2.65, 11.45, 8.55], [4.18, 10.34, 9.17], [3.44, 7.27, 9.21], [1.89, 11.16, 10.36], [0.81, 8.19, 10.72], [4.38, 6.19, 11.9], [3.59, 8.91, 11.91], [2.59, 10.84, 12.5], [0.0, 7.9, 12.5], [1.6, 6.89, 13.08], [0.8, 9.6, 13.09], [4.38, 7.59, 14.28], [3.38, 10.48, 14.57], [1.79, 8.46, 15.76], [0.99, 11.18, 15.77], [0.0, 7.23, 16.36], [2.59, 10.17, 16.36], [4.18, 9.16, 16.95], [3.39, 5.99, 16.95], [1.79, 9.87, 18.14], [0.79, 6.86, 18.44], [4.38, 10.74, 19.63], [3.58, 7.57, 19.63], [2.59, 9.5, 20.22], [0.0, 6.56, 20.22], [1.7, 11.55, 20.7], [1.0, 9.0, 21.71], [4.42, 7.37, 23.81], [3.44, 9.17, 22.28], [1.64, 5.53, 24.59], [1.67, 8.27, 24.32], [0.37, 3.71, 23.15], [2.55, 7.2, 22.73], [3.13, 6.52, 26.73], [4.32, 9.14, 25.8], [1.69, 8.66, 27.07], [3.51, 11.74, 6.86], [1.76, 15.64, 7.98], [1.03, 12.47, 8.05], [0.06, 14.35, 8.67], [2.65, 17.33, 8.55], [4.18, 16.23, 9.17], [3.44, 13.16, 9.21], [1.89, 17.05, 10.36], [0.81, 14.08, 10.72], [4.38, 12.08, 11.9], [3.59, 14.8, 11.91], [2.59, 16.73, 12.5], [0.0, 13.78, 12.5], [1.6, 12.78, 13.08], [0.8, 15.49, 13.09], [4.38, 13.48, 14.28], [3.38, 16.36, 14.57], [1.79, 14.35, 15.76], [0.99, 17.07, 15.77], [0.0, 13.12, 16.36], [2.59, 16.06, 16.36], [4.18, 15.05, 16.95], [3.39, 11.88, 16.95], [1.79, 15.75, 18.14], [0.79, 12.75, 18.44], [4.38, 16.63, 19.63], [3.58, 13.46, 19.63], [2.59, 15.39, 20.22], [0.0, 12.45, 20.22], [1.35, 17.01, 21.17], [0.77, 14.17, 20.92], [4.58, 11.99, 22.05], [3.5, 14.96, 22.14], [1.2, 10.86, 25.05], [-0.74, 14.05, 24.35], [5.16, 9.85, 23.51], [2.68, 13.18, 23.55], [3.76, 11.39, 24.46], [2.18, 13.18, 25.84], [4.73, 12.58, 26.95], [5.12, 9.34, 39.52], [2.53, 7.87, 38.25], [2.53, 10.82, 38.03], [5.12, 9.36, 36.43], [2.54, 7.9, 35.14], [2.53, 10.85, 34.2], [5.12, 9.36, 33.16], [2.55, 8.01, 31.89], [2.52, 10.9, 30.28], [5.09, 9.41, 29.94], [2.59, 7.6, 28.49], [2.85, 10.85, 26.54], [2.53, 4.92, 39.52], [5.12, 3.45, 38.25], [5.12, 6.4, 38.03], [2.53, 4.94, 36.43], [5.12, 3.49, 35.14], [5.12, 6.43, 34.2], [2.53, 4.95, 33.16], [5.11, 3.36, 31.75], [5.17, 6.53, 30.55], [2.6, 5.04, 30.13], [5.32, 4.42, 28.57], [5.41, 6.99, 25.91], [5.12, 0.51, 39.52], [2.53, 16.7, 38.25], [2.53, 1.99, 38.03], [5.12, 0.53, 36.43], [2.54, 16.74, 35.14], [2.53, 2.01, 34.2], [5.12, 0.53, 33.16], [2.55, 16.8, 31.89], [2.5, 2.12, 29.54], [5.18, 0.39, 30.07], [2.72, 16.9, 28.52], [2.67, 3.92, 26.22], [2.53, 13.76, 39.52], [5.12, 12.29, 38.25], [5.12, 15.24, 38.03], [2.53, 13.78, 36.43], [5.12, 12.32, 35.14], [5.12, 15.26, 34.2], [2.53, 13.78, 33.16], [5.1, 12.32, 31.93], [5.12, 15.21, 30.38], [2.52, 13.84, 30.01], [5.12, 12.37, 28.84], [0.48, 14.85, 26.3]], "largest_force_eV_per_A": 0.05}, "notes_on_the_results": {"warnings": ["CaSnF₆'s bare levels, and so the dipole, are those of its partly filled plane, and may be far from a real surface's. So may the line-up, where the crystals hardly bond.", "The joined cell has rearranged, moving an atom of F in CaSnF₆ by 4.8 Å and an atom of La in LaMg₃ by 2.4 Å, and another search could end elsewhere.", "The crystals have begun to react or mix, and the values include that. These atoms have lost at least half of their shortest bonds to their own crystal, and are bonded to the other: 5 F of CaSnF₆ (from Sn to La), 1 Sn of CaSnF₆ (from F to Mg), 3 F of CaSnF₆ (from Sn to Mg), 3 F of CaSnF₆ (from Ca to La), 1 Sn of CaSnF₆ (from F to La), 1 F of CaSnF₆ (from Ca to Mg) and 1 La of LaMg₃ (from Mg to F).", "In the joined cell, through much of the slab of LaMg₃, some distances between neighbours have changed by about 0.5 Å beyond any strain, so it may no longer have the structure that is named."]}, "run_times": ["structure search with the learned potential PET-MAD and D3 (168 atoms): 629 s on 16 vCPUs (AMD EPYC).", "r²SCAN+rVV10 potentials and edges of a bulk crystal in our DFT code (8 atoms): 6 s on 16 vCPUs (AMD EPYC).", "HSE06 band edges of a bulk crystal in our DFT code (8 atoms): 7 s on 16 vCPUs (AMD EPYC).", "r²SCAN+rVV10 relaxation of a slab in our DFT code, 6 runs (48 to 168 atoms): 80 to 3,902 s each on 16 vCPUs (Intel Xeon).", "r²SCAN+rVV10 single point of a slab in our DFT code, 5 runs (48 to 168 atoms): 68 to 439 s each on 16 vCPUs (Intel Xeon)."]}